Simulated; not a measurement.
{"reaction": "Rh(acac)(cod) + H → Rh(CH3C(O)CHC(CH2)O)(cod) + H2", "what": "Abstraction in the gas: H takes H from C.", "abbreviations": {"acac": "acetylacetonate, C5H7O2", "cod": "1,5-cyclooctadiene, C8H12"}, "about": "One reaction of two uncharged molecules in the gas. The first is a precursor for atomic layer or chemical vapour deposition, a fragment of one or the product of its earlier exchanges, and the other a co-reactant, etchant, by-product or radical that it may meet. Such reactions run where doses overlap, and are only analogues of those on a surface. The reaction was listed by rule, so the same pair may react faster in another way, and its molecules may never have been made. Each is taken as a monomer, though some, such as BH3 and many of Al's, dimerise. Formulas show which atoms are joined, and no multiple bonds.", "method": {"program": "PySCF 2.15.1, in Gaussian basis sets with density fitting. Elements beyond Kr have scalar-relativistic core potentials, and lighter ones no relativity.", "search": "The learned potential OrbMol-v2 searched each molecule's shapes, conformers and spins. It sought the path from random guesses with the bonds half made, and by drawing the free molecules together, and followed each saddle down on both sides. Isomers of one complex are taken to interconvert freely.", "structures": "The lowest few forms of each molecule and the lowest path's saddles were relaxed in ωB97X-D3(BJ), in def2-TZVP with def2-SVP on C and H. So were that path's intermediates, and the reactants' complex and the deepest one where the potential binds them by over 34 kJ/mol, in one whole spin. That functional also gave the harmonic vibrations (by finite differences), the dipoles, the Mayer bond orders and the Hirshfeld charges, whose free atoms are spherical, spin-restricted Hartree–Fock ones.", "energies": "Single points on those structures in def2-TZVPD, with no counterpoise correction. ωB97M-V is the main method, and each molecule has the spin that is lowest in it. Open shells are unrestricted, and so is a singlet saddle, pair's complex or molecule with a partly filled d shell, where ωB97X-D3(BJ) finds that lower. Those states were tested for stability only in that functional, from which the others start. The d⁰ molecules of Cr, Ru and Os were tested too, unless a doubt says otherwise, but are taken as open shells only where all four functionals prefer that by 8 kJ/mol or more, since exact exchange favours it. Other singlet molecules are restricted and untested. r²SCAN has no exact exchange, and usually puts barriers too low. Spin–orbit coupling is left out, but for the levels of free O, OH and halogen atoms, which are from separate first-order PBE0 runs in our DFT code.", "thermal_terms": "Ideal gases at 1 bar, of rigid rotors with unscaled harmonic vibrations, each in one conformer. The entropy of modes under about 100 cm⁻¹ is damped by Grimme's formula. All the methods share these terms.", "rates": "Transition-state theory from the free reactants over each saddle, with Eckart's tunnelling. That is in series with their meeting, as hard spheres 5 Å across, and with the products' parting, by detailed balance with such a meeting (or for a single product, with its falling apart at kT/h). They're forward rates, in the limit of high pressure, with any complex in a steady state. An error of 10 kJ/mol changes one eightfold at 300 °C. The shared entropies' error can be tenfold too, and isn't in the spread."}, "known_errors": ["Against measurements on small molecules, ωB97M-V missed three of our five marks. Its reaction enthalpies are off by 7 kJ/mol on average (8%) in 27 cases with no transition metal, which passed, and by 20 (24%) in 14 with one, which missed. Its 16 rates of abstraction are off threefold on average, which passed. Its 12 other rates are off twentyfold, and their changes between like cases by 106%, which missed. The worst are its only two of transition metals: Ti(NMe2)4 with NH3 is ten million times too slow, for no known reason, and Fe(CO)4 with H2, which changes spin, 20,000 times too fast. Its 20 activation energies are off by 7 kJ/mol (42%), which missed. In that order CCSD(T), which lacks that Ti case, is off by 6%, 16%, elevenfold, eightfold and 21%. Four more cases have no calculated rate. Nearly all the rates are of silanes and germanes, and none is of Mo, W, Ru, Rh or Ir, nor of an exchange between centres, a silylation, an addition to an oxo or a transfer of O.", "In 47 random cases with a rate, most of them small, a separate search from other random starts gave one over ten times higher in 1 (2%), by 300,000 times, and over ten times lower in 2.", "DFT refines only the potential's lowest saddle for a stage, unless that fails. "], "molecules": {"Rh(acac)(cod)": {"spin": "singlet", "reacting_bonds": ["C–H 1.10 Å, order 0.96"], "charges_e": ["Rh +0.34", "C -0.12"], "dipole_D": 0.47, "symmetry_number": 2}, "H": {"spin": "doublet", "dipole_D": 0.0, "symmetry_number": 1}, "Rh(CH3C(O)CHC(CH2)O)(cod)": {"spin": "doublet", "charges_e": ["Rh +0.34"], "dipole_D": 0.85, "symmetry_number": 1}, "H2": {"spin": "singlet", "reacting_bonds": ["H–H 0.76 Å, order 1.00"], "dipole_D": 0.0, "symmetry_number": 2}}, "reaction_enthalpy_at_298_K_kJ_mol": {"ωB97M-V": -35.5, "PW6B95-D3(BJ)": -43.7, "PBE0-D3(BJ)": -36.0, "r²SCAN-D4": -57.9, "range": "22.4 kJ/mol, 52% of their mean size", "signs": "agree"}, "of_which_zero_point_kJ_mol": -8.6, "reaction_entropy_at_298_K_J_mol_K": 18.6, "ωB97M-V_reaction_free_energy_at_1_bar_kJ_mol": {"100 °C": -42.7, "200 °C": -45.1, "300 °C": -47.8, "400 °C": -50.5}, "paths": [{"whole_spin": "doublet", "tries": 224, "path": "The lowest found. A lower one may exist.", "stages": [{"saddle_between": "the reactants' complex and the products' complex, by descents on the potential, whose saddle is like this one", "imaginary_mode_cm-1": "1482i", "enthalpy_over_the_free_reactants_at_298_K_kJ_mol": {"ωB97M-V": 29.3, "PW6B95-D3(BJ)": 18.3, "PBE0-D3(BJ)": 14.4, "r²SCAN-D4": -3.6, "range": "32.9 kJ/mol, 201% of their mean size", "signs": "differ"}, "of_which_zero_point_kJ_mol": -6.6, "entropy_at_298_K_J_mol_K": -94.5, "parting": ["C–H 1.32 Å, order 0.51"], "forming": ["H–H 0.96 Å, order 0.48"], "charge_on_the_first_reactants_atoms_e": 0.01, "spin_on_them": 0.55, "structure_Å": "Rh 0.00 0.00 0.00; C 2.05 -0.24 -3.81; H 1.78 -0.66 -4.79; H 2.97 -0.74 -3.45; H 2.28 0.83 -3.92; C 0.96 -0.41 -2.78; O 1.24 0.06 -1.63; C -0.24 -1.05 -3.15; H -0.32 -1.39 -4.18; C -1.35 -1.28 -2.31; C -2.51 -2.02 -2.88; H -3.46 -1.79 -2.38; H -2.57 -2.07 -3.97; H -2.31 -3.27 -2.53; O -1.45 -0.96 -1.08; C -1.40 0.52 1.49; H -2.37 0.58 0.98; C -0.89 -0.76 1.73; H -1.50 -1.61 1.41; C 0.18 -1.10 2.76; H -0.25 -1.14 3.77; H 0.53 -2.12 2.54; C 1.38 -0.13 2.70; H 1.23 0.71 3.39; H 2.28 -0.65 3.06; C 1.62 0.39 1.29; H 2.51 0.00 0.78; C 1.09 1.59 0.81; H 1.61 2.06 -0.04; C 0.16 2.52 1.57; H -0.27 3.23 0.84; H 0.73 3.13 2.30; C -0.99 1.77 2.27; H -1.86 2.43 2.37; H -0.70 1.48 3.29; H -2.19 -4.20 -2.28"}], "lowest_complexes_found": [{"what": "the reactants' complex", "enthalpy_over_the_free_reactants_at_298_K_kJ_mol": {"ωB97M-V": -103.2, "PW6B95-D3(BJ)": -93.1, "PBE0-D3(BJ)": -89.7, "r²SCAN-D4": -102.7, "range": "13.5 kJ/mol, 14% of their mean size", "signs": "agree"}, "entropy_at_298_K_J_mol_K": -84.7, "parting": ["C–H 1.10 Å, order 0.96"], "forming": ["H–H 4.42 Å, order 0.00"], "other_bonds_between_the_two": ["Rh–H 1.54 Å, order 0.93"], "charge_on_the_first_reactants_atoms_e": 0.1, "spin_on_them": 0.99}]}], "rates": {"°C": [100, 200, 300, 400], "log10_rate_constant_cm3_per_molecule_and_s": {"ωB97M-V": [-14.8, -14.0, -13.4, -13.0], "PW6B95-D3(BJ)": [-13.3, -12.8, -12.4, -12.1], "PBE0-D3(BJ)": [-12.8, -12.4, -12.1, -11.8], "r²SCAN-D4": [-10.9, -10.8, -10.7, -10.7], "range": [3.9, 3.2, 2.7, 2.3]}, "ωB97M-V_log10_chance_per_collision": [-6.1, -5.4, -4.8, -4.4], "ωB97M-V_limited_at_300_°C_by": "a saddle", "ωB97M-V_tunnelling_factor_at_the_highest_saddle": [4.6, 2.5, 1.9, 1.6]}, "run_times": ["search over shapes, conformers and spins, with the learned potential OrbMol-v2, 2 runs (34 to 35 atoms): 163 to 228 s each on 16 vCPUs (AMD EPYC).", "ωB97X-D3(BJ) relaxations and vibrations, and single points in four functionals, in PySCF, 2 runs (34 to 35 atoms): 6,096 to 14,426 s each on 16 vCPUs (AMD EPYC).", "ωB97X-D3(BJ) relaxations and vibrations, and single points in four functionals, in PySCF, 2 runs (1 to 2 atoms): 3 to 8 s each on 4 vCPUs (AMD EPYC).", "search over shapes, conformers and spins, with the learned potential OrbMol-v2 (2 atoms): 12 s on 4 vCPUs (Intel Xeon).", "search for a reaction's path, with the learned potential OrbMol-v2, 2 runs (36 atoms): 1,255 to 1,757 s each on 16 vCPUs (AMD EPYC).", "ωB97X-D3(BJ) saddle search and vibrations, and single points in four functionals, in PySCF (36 atoms): 6,675 s on 16 vCPUs (AMD EPYC).", "ωB97X-D3(BJ) relaxation of a complex, its vibrations, and single points in four functionals, in PySCF (36 atoms): 9,394 s on 16 vCPUs (AMD EPYC)."]}